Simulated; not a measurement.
{"material": "P6₃mc CdS(10-10) on P-6m2 InSe(0001)", "family": "junctions of semiconductors and insulators", "design": {"substrate": "InSe P-6m2", "film": "CdS", "fit": 1}, "method": "One abrupt interface between two stoichiometric slabs in vacuum, at 0 K, with the film strained to the substrate. Indices are on the axes of each space group's standard setting. Each crystal was relaxed beforehand in r²SCAN+rVV10 in VASP. The learned potential PET-MAD ranked its faces and endings, and with D3 chose the arrangement, and but for magnetic metals and some other magnets set the film's thinning and inner displacements and each slab's far face, which DFT holds as they are. r²SCAN+rVV10 in our DFT code (PAW, 480 eV, dipole correction) relaxed up to 6 Å on each side of the interface, and the same atoms of each slab alone, for up to three pairs of endings. The values are those of the pair with the highest work of separation less the cost of its two cuts, which is the potential's less what the bare slabs gain in DFT. Band edges are those of the unstrained bulk crystals in HSE06, plus any spin–orbit shift from r²SCAN in VASP, lined up by the atoms' potentials in each slab's middle, and followed to the interface along any field there.", "check_against_measurements": {"summary": "The valence offsets were compared with published measurements on 103 pairs, whatever face was measured, and the conduction offsets on 40, many of them derived from measured gaps. They were 0.91 and 0.93 eV off (root mean square). Half of the valence offsets were within 0.38 eV, but 19 missed by over 1 eV, and the worst by 3.9 eV. Sorted afterwards, those with a face that is said to be made neutral by a partly filled plane, or with a warning of a field, did no better than predicting no change, and those with a gap of over 6 eV were about 1.2 eV off. The work and the dipole are unchecked. About a fifth of the library was added after this comparison: most of its magnets, ordered alloys and semimetals, every crystal of over 24 atoms, and those with Pr, Nd or a noble gas.", "properties": {"valence offset": {"bar": "missed, with a mean error in a change of 0.92 eV, against a bar of 0.35 and 1.76 for predicting no change", "least_change_taken_as_resolved": "0.95 eV"}, "conduction offset": {"bar": "missed, with a mean error in a change of 0.70 eV, against a bar of 0.35 and 1.42 for predicting no change", "least_change_taken_as_resolved": "0.95 eV"}}}, "warnings": ["Nothing tests how far the two crystals would react in time, or whether this interface could be grown. Other faces, endings or oxygen contents can give very different values."], "substrate": {"formula": "InSe", "space_group": "P-6m2", "lattice_lengths_A": [4.026, 4.026, 16.891], "face": "(0001)", "cells_in_the_ending": 1, "outer_planes_before_relaxing": "Se, In at 1.3 Å", "on_the_relaxed_bare_face": "each element's outermost atom lies at a depth of 0.0 Å for Se and 1.3 Å for In", "hse06_gap_eV": 1.1, "r2scan_rvv10_gap_without_spin_orbit_coupling_eV": 0.79, "spin_orbit_coupling_included": true, "bare_ionisation_energy_eV": 5.66, "bare_electron_affinity_eV": 4.56}, "film": {"formula": "CdS", "space_group": "P6_3mc", "lattice_lengths_A": [4.149, 4.149, 6.761], "face": "(10-10)", "cells_in_the_ending": 1, "outer_planes_before_relaxing": "CdS, CdS at 1.2 Å", "on_the_relaxed_bare_face": "each element's outermost atom lies at a depth of 0.0 Å for S and 0.8 Å for Cd", "note": "The lattice lengths are the unstrained crystal's, and the bare levels the strained film's.", "hse06_gap_eV": 2.19, "r2scan_rvv10_gap_without_spin_orbit_coupling_eV": 1.59, "spin_orbit_coupling_included": true, "bare_ionisation_energy_eV": 6.75, "bare_electron_affinity_eV": 4.56}, "fit": "1 cell of CdS(10-10) on 2 of InSe(0001), with [1-210] along [11-20], in 28.1 Å² and 56 atoms; the film is strained by +3.1% and −3.0% in the plane and +0.3% along its normal", "values": {"valence_offset_eV": -0.44, "conduction_offset_eV": 0.65, "work_of_separation_J_per_m2": 0.32, "shortest_distance_across_A": 3.07, "interface_dipole_eV": 0.65, "alignment": "straddling (type I), with the lower conduction edge in InSe and the higher valence edge in InSe"}, "standard_errors": {}, "definitions": {"valence_offset_eV": "The film's valence edge less the substrate's.", "conduction_offset_eV": "The film's conduction edge less the substrate's.", "work_of_separation_J_per_m2": "The energy to part the interface into two relaxed slabs, with the film still strained.", "shortest_distance_across_A": "The shortest distance between an atom of the substrate and one of the film.", "interface_dipole_eV": "How far joining raises the film's levels against the substrate's, from where a common vacuum level puts them."}, "search": ["the learned potential PET-MAD, with D3's dispersion, relaxed 32 placings, and has a work of separation of 0.33 J/m² for this one", "InSe ends, before relaxing and in one cell of its face, in Se, In at 1.3 Å", "CdS ends, before relaxing and in one cell of its face, in CdS, CdS at 1.2 Å"], "other_endings": [], "bonding": "shortest distance across 3.07 Å (Cd–Se, the film's atom first); contacts within 1.17 times their covalent radii and 0.7 Å of both atoms' shortest: Cd–Se 3.6 per nm² at 3.07 Å", "structure": {"cell_A": [[4.026, 0.0, 0.0], [0.0, 6.973, 0.0], [0.0, 0.0, 67.2]], "symbols": "Se In In Se Se In In Se Se In In Se Se In In Se Se In In Se Se In In Se Se In In Se Se In In Se Cd S Cd S Cd S Cd S Cd S Cd S Cd S Cd S Cd S Cd S Cd S Cd S", "substrate_atoms": 32, "positions_from_the_learned_potential_A": [[0.0, 0.01, 7.25], [0.0, 2.33, 8.52], [0.0, 2.32, 11.31], [0.0, 0.0, 12.57], [2.01, 1.16, 15.7], [0.0, 0.0, 16.96], [0.0, 0.0, 19.75], [2.01, 1.16, 21.02], [0.0, 0.0, 24.14], [0.0, 2.32, 25.41], [0.0, 2.32, 28.2], [0.0, 0.0, 29.46], [2.01, 1.16, 32.59], [4.03, 0.0, 33.86], [4.03, 6.95, 36.68], [2.01, 1.21, 37.92], [2.02, 3.49, 7.25], [2.02, 5.82, 8.52], [2.01, 5.81, 11.31], [2.01, 3.49, 12.57], [0.0, 4.65, 15.7], [2.01, 3.49, 16.96], [2.01, 3.49, 19.75], [0.0, 4.65, 21.02], [2.01, 3.49, 24.14], [2.01, 5.81, 25.41], [2.01, 5.81, 28.2], [2.01, 3.49, 29.46], [0.0, 4.65, 32.59], [2.01, 3.49, 33.84], [2.01, 3.53, 36.61], [4.02, 4.62, 37.9], [2.01, 4.21, 59.18], [2.01, 1.93, 59.95], [4.02, 1.18, 58.68], [4.02, 5.55, 58.54], [4.02, 4.66, 56.13], [4.02, 2.12, 56.25], [2.01, 1.24, 54.98], [2.01, 5.64, 54.97], [2.01, 4.73, 52.6], [2.01, 2.16, 52.62], [4.02, 1.24, 51.38], [4.02, 5.64, 51.36], [4.02, 4.73, 48.99], [4.02, 2.16, 49.01], [2.01, 1.24, 47.77], [2.01, 5.64, 47.76], [2.01, 4.73, 45.39], [2.01, 2.16, 45.41], [4.02, 1.22, 44.18], [4.02, 5.64, 44.18], [4.02, 4.72, 41.79], [4.02, 2.11, 41.78], [2.0, 0.89, 40.94], [2.01, 5.46, 40.53]], "relaxed_positions_A": [[0.0, 0.01, 7.25], [0.0, 2.33, 8.52], [0.0, 2.32, 11.31], [0.0, 0.0, 12.57], [2.01, 1.16, 15.7], [0.0, 0.0, 16.96], [0.0, 0.0, 19.75], [2.01, 1.16, 21.02], [0.0, 0.0, 24.14], [0.0, 2.32, 25.41], [0.0, 2.32, 28.2], [0.0, 0.0, 29.46], [2.01, 1.16, 32.59], [4.03, 0.0, 33.86], [4.02, 6.95, 36.67], [2.01, 1.2, 37.9], [2.02, 3.49, 7.25], [2.02, 5.82, 8.52], [2.01, 5.81, 11.31], [2.01, 3.49, 12.57], [0.0, 4.65, 15.7], [2.01, 3.49, 16.96], [2.01, 3.49, 19.75], [0.0, 4.65, 21.02], [2.01, 3.49, 24.14], [2.01, 5.81, 25.41], [2.01, 5.81, 28.2], [2.01, 3.49, 29.46], [0.0, 4.65, 32.59], [2.01, 3.48, 33.84], [2.01, 3.53, 36.6], [4.02, 4.62, 37.89], [2.01, 4.22, 59.19], [2.01, 1.94, 59.96], [4.02, 1.19, 58.68], [4.02, 5.55, 58.54], [4.02, 4.67, 56.13], [4.02, 2.12, 56.26], [2.01, 1.25, 54.99], [2.01, 5.65, 54.97], [2.01, 4.73, 52.6], [2.01, 2.16, 52.62], [4.02, 1.25, 51.38], [4.02, 5.65, 51.37], [4.02, 4.73, 49.0], [4.02, 2.16, 49.02], [2.01, 1.25, 47.78], [2.01, 5.65, 47.76], [2.01, 4.73, 45.39], [2.01, 2.16, 45.41], [4.02, 1.22, 44.2], [4.02, 5.65, 44.17], [4.02, 4.72, 41.79], [4.02, 2.12, 41.79], [2.01, 0.9, 40.96], [2.01, 5.47, 40.52]], "largest_force_eV_per_A": 0.017}, "run_times": ["structure search with the learned potential PET-MAD and D3 (56 atoms): 82 s on 16 vCPUs (Intel Xeon).", "r²SCAN+rVV10 potentials and edges of a bulk crystal in our DFT code, 2 runs (4 to 8 atoms): 5 to 7 s each on 16 vCPUs (AMD EPYC, Intel Xeon).", "HSE06 band edges of a bulk crystal in our DFT code, 2 runs (4 to 8 atoms): 10 to 23 s each on 16 vCPUs (AMD EPYC, Intel Xeon).", "r²SCAN+rVV10 relaxation of a slab in our DFT code, 3 runs (24 to 56 atoms): 19 to 117 s each on 16 vCPUs (AMD EPYC, Intel Xeon).", "r²SCAN+rVV10 single point of a slab in our DFT code, 3 runs (24 to 56 atoms): 14 to 75 s each on 16 vCPUs (AMD EPYC)."]}